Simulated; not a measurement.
{"formula": "Ni2VGa", "space_group": "I4/mmm", "property": "orbital make-up of the electronic states", "method": {"name": "r²SCAN, with Löwdin's projections of the states", "program": "our DFT code", "known_error": "In our tests on 61 crystals, our DFT code and VASP agreed within 0.05 eV on a centre and 1 point on a share nine times in ten, but another choice of orbitals often changes a share by 10 to 60% of itself, and typically moves a centre by 0.1 eV, or by 0.3 for an early metal's d and 0.7 for a metal's p."}, "notes": ["Our DFT code projects the states on free atoms' orbitals, made orthogonal by Löwdin's method, and our own script averages over energy, so counts and shares are approximate.", "A shell's centre is the mean energy of the middle 80% of its filled states, over all its element's atoms, and its marks are the means around their 10% and 90% points. Its count includes its share of the bonds, so a formally empty shell has one too.", "Energies are from the Fermi level, and states are counted down to −12 eV, or −17 for V 3d, Ga 4s and Ga 4p. A shell may have gaps between its marks, so its centre is a mean and needn't be a level. Weight in a distant band can pull a mark far out, and the centre too.", "Densities of states are of both spins, and are converged to about 5%, except beside narrow peaks and in dips. Those at the Fermi level are averaged over about 0.1 eV, so beside a steep edge they take in its tail.", "The rest of the states lies in shells that aren't named, such as most elements' outer s, or in no orbital, as between the atoms. Most metals' empty p shells aren't projected on, so their neighbours' counts and shares take in part of that weight.", "The remaining notes are on the crystal's structure and ground state.", "r²SCAN can give a metal moments that are too large, or that the real one lacks, and can choose the wrong order."], "caution": "The crystal's structure or ground state is in some doubt; see the notes after the results.", "structure": {"cell": {"a": 3.912, "c": 6.235}, "sites": [["Ni", "4d", 0, 0.5, 0.25], ["V", "2a", 0, 0, 0], ["Ga", "2b", 0, 0, 0.5]], "relaxed_in": "r²SCAN", "starting_structure": "a guess, made by putting other elements into another crystal's structure, and relaxing or resizing it with learned potentials"}, "values": {"filled_shells": {"Ni 3d": {"electrons_per_atom": 8.9, "centre_eV": -2.3, "lower_mark_eV": -3.7, "upper_mark_eV": -0.8}, "V 3d": {"electrons_per_atom": 3.9, "centre_eV": -2.31, "lower_mark_eV": -4.8, "upper_mark_eV": -0.2}, "Ga 4s": {"electrons_per_atom": 1.2, "centre_eV": -7.92, "lower_mark_eV": -9.6, "upper_mark_eV": -4.1}, "Ga 4p": {"electrons_per_atom": 2.8, "centre_eV": -3.94, "lower_mark_eV": -6.4, "upper_mark_eV": -1.1}}, "states_at_the_fermi_level_per_eV_per_atom": 0.54, "mean_states_per_eV_per_atom_in_ranges_from_the_fermi_level": {"−1.5 to 0 eV": 0.8, "−0.3 to 0 eV": 1.25, "0 to 0.3 eV": 0.47, "0 to 1.5 eV": 0.89}, "shares_at_the_fermi_level_percent": {"Ni 3d": 48, "V 3d": 41, "Ga 4p": 7, "the rest": 4}, "states_at_the_fermi_level_per_eV_per_atom_of_its_element": {"Ni 3d": 0.51, "V 3d": 0.89, "Ga 4s": 0.009, "Ga 4p": 0.15}}, "ground_state": {"method": "r²SCAN", "program": "our DFT code", "energy_above_hull_meV_per_atom": 10, "magnetic_order": "antiferromagnetic", "kind_of_order_is_decided_in_this_method": false}, "notes_on_the_results": {"notes": ["Within 1.5 eV of the Fermi level the density of states, per eV and atom and averaged over about 0.1 eV, is highest (1.70) at −0.25 eV. It stays above half of that from −0.53 to −0.08 eV. Within 1.5 eV of the Fermi level it is lowest (0.44) at −0.85 eV.", "The remaining notes are on the crystal's structure and ground state.", "The magnetic order is undecided, since the lowest states are too close to rank with confidence."]}, "run_times": {"this_property": ["Our DFT code, r²SCAN single point with density of states (8 atoms, 486 k-points, 3,179-point k-mesh for the density of states, spin-polarised): 10 s on 16 vCPUs (AMD EPYC)."]}}